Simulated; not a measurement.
{"series": "Core-level shifts of the host's atoms around a guest on a site of Mg next to Li on a site of Mg in rock-salt MgO", "what_changes": "the guest and the charge, and with them at times the shape or the kind of site", "about": "These values are gathered from the members' own records, and the series may have further members that aren't given here. A pair of members is compared in the methods that have both. The methods disagree on it if two put it in opposite orders, each by more than any stated margin, and it's otherwise too close to tell if one is within that margin. Signs are counted likewise. A percentage is null where the mean size is within the margin. Agreement between methods doesn't show that they're right.", "quantities": [{"quantity": "the O 1s shift of any O that is bonded to H, or else of the defect's own O, or else of the one whose bonds it changes most, or if our count of bonds finds none, of the one within 5.5 Å that has the largest initial-state shift, against its own site in the perfect crystal (or, if it's on none, the mean of the sites), in eV", "methods_and_checks": ["Each is a ΔSCF shift in VASP, with a whole core hole, on r²SCAN's structure in a cell of 160 sites, and is positive for a higher binding energy. A small v is a vacancy. This method missed its lab check: r²SCAN's shifts of hosts' atoms were a mean 56% off those measured for the same bonds at surfaces, at interfaces and in films, mostly too large at charged defects and too small at neutral ones, and its shifts of guests were 89% off. That of Si–H in silicon had the wrong sign, and no metal's line was checked."], "members": [{"member": "Al_Mg–Li_Mg(0)", "note": "The O is on or near a site of its own, 1.9 Å from the nearest part of the defect, and has 1 Al at 1.93 Å, 4 Mg at 2.06 to 2.22 Å and 1 Li at 2.18 Å. Another O's initial-state shift in r²SCAN is the other way, -0.45 eV against this one's +0.09.", "r²SCAN": 0.07, "HSE06": 0.08, "PBEsol": 0.07}, {"member": "B_Mg–Li_Mg(0)", "note": "The O is on or near a site of its own, 1.4 Å from the nearest part of the defect, and has 1 B at 1.40 Å, 4 Mg at 2.17 to 2.47 Å and 1 Li at 2.23 Å.", "r²SCAN": 1.67, "HSE06": 1.68, "PBEsol": 1.57}, {"member": "Ga_Mg–Li_Mg(0)", "note": "The O is on or near a site of its own, 2.0 Å from the nearest part of the defect, and has 1 Ga at 1.99 Å, 4 Mg at 2.06 to 2.17 Å and 1 Li at 2.19 Å. Another O's initial-state shift in r²SCAN is the other way, -0.43 eV against this one's +0.30.", "r²SCAN": 0.08, "HSE06": 0.1, "PBEsol": 0.08}], "agreement": {"margin": 0.1, "all methods": {"on_each_member's_sign": {"agree": 1, "disagree": 0, "too_close_to_tell": 2}, "on_each_pair's_order": {"agree": 2, "disagree": 0, "too_close_to_tell": 1}}, "HSE06 against r²SCAN": {"on_each_member's_sign": {"agree": 1, "disagree": 0, "too_close_to_tell": 2}, "on_each_pair's_order": {"agree": 2, "disagree": 0, "too_close_to_tell": 1}, "mean_difference": 0.0133, "mean_absolute_difference_as_percent_of_the_mean_size": 2.2, "mean_absolute_difference_in_changes_between_members_as_percent_of_their_mean_size": 0.6}, "PBEsol against r²SCAN": {"on_each_member's_sign": {"agree": 1, "disagree": 0, "too_close_to_tell": 2}, "on_each_pair's_order": {"agree": 2, "disagree": 0, "too_close_to_tell": 1}, "mean_difference": -0.0333, "mean_absolute_difference_as_percent_of_the_mean_size": 5.5, "mean_absolute_difference_in_changes_between_members_as_percent_of_their_mean_size": 6.2}}}]}